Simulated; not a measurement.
{"series": "Adsorption of B2H6 on fluorinated crystalline oxides", "what_changes": "the oxide", "about": "These values are gathered from the members' own records, and the series may have further members that aren't given here. A pair of members is compared in the methods that have both. The methods disagree on it if two put it in opposite orders, each by more than any stated margin, and it's otherwise too close to tell if one is within that margin. Signs are counted likewise. A percentage is null where the mean size is within the margin. Agreement between methods doesn't show that they're right.", "quantities": [{"quantity": "adsorption energy, in eV", "methods_and_checks": ["Plane-wave PAW DFT, with one adsorbate in a periodic slab's cell. A learned potential proposed the poses, r²SCAN+rVV10 relaxed the best, and the other functionals took its lowest structure, which they relaxed again on metals and left as it was elsewhere, so another form may be lower in them. Each value is for the lowest structure found in which the adsorbate stays whole, counted from the clean slab and the free adsorbate, and is negative for binding. A member that reacted in every start, or in effect in its lowest structure, is missing. Reactions weren't searched for and no barrier was calculated, so a member with no remark on a lower product may be only metastable too. Members can also differ in their cell, as each one's coverage shows, and unlike surfaces in their slab's thickness and in how fully they're ended."], "members": [{"member": "fluorinated α-Al₂O₃(0001), with 15.3 bridging F per nm²", "note": "0.7 per nm²; no bond to the surface; its class is unchecked against measurements", "r²SCAN+rVV10": -0.21, "rev-vdW-DF2": -0.2, "RPBE-D3": -0.22, "HSE06-D3": -0.26, "ωB97M-V": -0.23}, {"member": "α-cristobalite SiO₂(101) with 4.9 F per nm²", "note": "0.6 per nm²; no bond to the surface; its class is unchecked against measurements", "r²SCAN+rVV10": -0.25, "rev-vdW-DF2": -0.22, "RPBE-D3": -0.23, "HSE06-D3": -0.27, "ωB97M-V": -0.27}, {"member": "fluorinated anatase TiO₂(101), with 5.2 terminal F and 5.2 bridging F per nm²", "note": "0.9 per nm²; no bond to the surface; its class is unchecked against measurements", "r²SCAN+rVV10": -0.23, "rev-vdW-DF2": -0.2, "RPBE-D3": -0.23, "HSE06-D3": -0.28, "ωB97M-V": -0.24}, {"member": "fluorinated wurtzite ZnO(10-10), with 11.9 F per nm²", "note": "0.7 per nm²; H partly bonded to the surface's Zn at 2.21 Å; counted from a metastable form of the clean slab; the search also met a lower product of a reaction, at -0.54 eV in r²SCAN+rVV10; its class is unchecked against measurements", "r²SCAN+rVV10": -0.4, "rev-vdW-DF2": -0.27, "RPBE-D3": -0.31, "HSE06-D3": -0.35, "ωB97M-V": -0.37}, {"member": "fluorinated β-Ga₂O₃(010), with 2.9 terminal F and 8.7 bridging F per nm²", "note": "0.7 per nm²; H partly bonded to the surface's Ga at 1.88 Å; counted from a metastable form of the clean slab; its class is unchecked against measurements", "r²SCAN+rVV10": -0.67, "rev-vdW-DF2": -0.54, "RPBE-D3": -0.44, "HSE06-D3": -0.59, "ωB97M-V": -0.61}, {"member": "fluorinated bixbyite Y₂O₃(111), with 3.1 bridging F per nm²", "note": "0.5 per nm²; H partly bonded to the surface's Y at 2.65 Å; the search also met a lower product of a reaction, at -1.94 eV in r²SCAN+rVV10; its class is unchecked against measurements", "r²SCAN+rVV10": -0.52, "rev-vdW-DF2": -0.45, "RPBE-D3": -0.5, "HSE06-D3": -0.61, "ωB97M-V": -0.52}, {"member": "fluorinated monoclinic ZrO₂(-111), with 18.0 F per nm²", "note": "0.8 per nm²; H partly bonded to the surface's Zr at 2.40 Å; counted from a metastable form of the clean slab; its class is unchecked against measurements", "r²SCAN+rVV10": -0.38, "rev-vdW-DF2": -0.3, "RPBE-D3": -0.23, "HSE06-D3": -0.42, "ωB97M-V": -0.41}, {"member": "fluorinated bixbyite In₂O₃(111), with 3.4 bridging F per nm²", "note": "0.6 per nm²; H partly bonded to the surface's In at 2.37 Å; the search also met a lower product of a reaction, at -1.17 eV in r²SCAN+rVV10; that product may have a partly filled band, so its energy may depend more than usual on the coverage; its class is unchecked against measurements; its own record has a doubt", "r²SCAN+rVV10": -0.57, "rev-vdW-DF2": -0.45, "RPBE-D3": -0.35, "HSE06-D3": -0.56, "ωB97M-V": -0.55}, {"member": "fluorinated rutile SnO₂(110), with 4.7 terminal F and 4.7 bridging F per nm²", "note": "0.8 per nm²; no bond to the surface; the search also met a lower product of a reaction, at -1.20 eV in r²SCAN+rVV10; that product may have a partly filled band, so its energy may depend more than usual on the coverage; its class is unchecked against measurements; its own record has a doubt", "r²SCAN+rVV10": -0.28, "rev-vdW-DF2": -0.25, "RPBE-D3": -0.24, "HSE06-D3": -0.31, "ωB97M-V": -0.3}, {"member": "fluorinated monoclinic HfO₂(-111), with 18.3 F per nm²", "note": "0.8 per nm²; H bonded to the surface's Hf at 2.35 Å; counted from a metastable form of the clean slab; its class is unchecked against measurements", "r²SCAN+rVV10": -0.38, "rev-vdW-DF2": -0.29, "RPBE-D3": -0.2, "HSE06-D3": -0.41, "ωB97M-V": -0.41}], "agreement": {"margin": 0.05, "all methods": {"on_each_member's_sign": {"agree": 10, "disagree": 0}, "on_each_pair's_order": {"agree": 22, "disagree": 3, "too_close_to_tell": 20}}, "rev-vdW-DF2 against r²SCAN+rVV10": {"on_each_member's_sign": {"agree": 10, "disagree": 0}, "on_each_pair's_order": {"agree": 31, "disagree": 0, "too_close_to_tell": 14}, "mean_difference": 0.072, "mean_absolute_difference_as_percent_of_the_mean_size": 18.5, "mean_absolute_difference_in_changes_between_members_as_percent_of_their_mean_size": 29.4}, "RPBE-D3 against r²SCAN+rVV10": {"on_each_member's_sign": {"agree": 10, "disagree": 0}, "on_each_pair's_order": {"agree": 25, "disagree": 1, "too_close_to_tell": 19}, "mean_difference": 0.094, "mean_absolute_difference_as_percent_of_the_mean_size": 24.7, "mean_absolute_difference_in_changes_between_members_as_percent_of_their_mean_size": 60.0}, "HSE06-D3 against r²SCAN+rVV10": {"on_each_member's_sign": {"agree": 10, "disagree": 0}, "on_each_pair's_order": {"agree": 32, "disagree": 0, "too_close_to_tell": 13}, "mean_difference": -0.017, "mean_absolute_difference_as_percent_of_the_mean_size": 11.6, "mean_absolute_difference_in_changes_between_members_as_percent_of_their_mean_size": 31.5}, "ωB97M-V against r²SCAN+rVV10": {"on_each_member's_sign": {"agree": 10, "disagree": 0}, "on_each_pair's_order": {"agree": 36, "disagree": 0, "too_close_to_tell": 9}, "mean_difference": -0.002, "mean_absolute_difference_as_percent_of_the_mean_size": 6.2, "mean_absolute_difference_in_changes_between_members_as_percent_of_their_mean_size": 18.2}}}]}